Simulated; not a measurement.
{"series": "Selective deposition: HfCp(OMe)₃ [(cyclopentadienyl)trimethoxohafnium] on a layer of SiMe₃(NMe₂) [(dimethylamino)trimethylsilane] on each surface", "what_changes": "the surface", "about": "These values are gathered from the members' own records, and the series may have further members that aren't given here. A pair of members is compared in the methods that have both. The methods disagree on it if two put it in opposite orders, each by more than any stated margin, and it's otherwise too close to tell if one is within that margin. Signs are counted likewise. A percentage is null where the mean size is within the margin. Agreement between methods doesn't show that they're right.", "quantities": [{"quantity": "the whole precursor's adsorption energy on the full layer, in eV", "methods_and_checks": ["Plane-wave PAW DFT on slabs in the DFT code. Learned potentials proposed the structures, r²SCAN+rVV10 converged them, and any other method is a single point on those. Energies have no zero-point terms. Each member has the fastest of its searched reactions, by transition-state theory at 250 °C and 10 Pa, so the sort can change along the series. A product can fall back until its by-product leaves, or until a further step uses it up, which is assumed to take a second. An H atom that splits off an arriving molecule on a metal is assumed not to return. The layer is one packing in a small periodic cell, on an ideal slab, and a missing molecule repeats in every cell. A real layer has a range of gaps, and boundaries and dirt, and can spread aside to make room. A co-reactant can also change it, as by hydrolysing a silane's remaining ligands. So these numbers don't say whether a real film grows. No barrier in a layer has been checked against a measurement. Forty cases on layers were searched again, from another seed and with twice the effort. In r²SCAN+rVV10, 76 bound states moved by 0.06 eV on average (5% of the binding), and three were lower by 0.2 to 0.9 eV. 126 reactions' tops moved by 0.15 eV (13% of their mean distance from the gas's level): 12 were lower by 0.2 to 1.3 eV, and 14 higher by 0.2 to 1.0. So the fastest rate at 250 °C moved over a hundredfold on 17 of 75 faces. Both searches share their potentials and their rules for sites, and can miss the same path. These are calculated steps on ideal slabs, and no forecast of whether or where a film grows, even where the methods agree. A rule that we built on such steps called 22 of 50 published cases of selective deposition rightly (44%), where always saying “no selectivity” gets 25."], "members": [{"member": "amorphous HfO₂ with 6.7 OH per nm²", "r²SCAN+rVV10": -0.9, "rev-vdW-DF2": -0.73, "optB88-vdW": -1.16, "HSE06-D3(BJ)": -0.99, "ωB97M-V": -1.02}, {"member": "amorphous SiO₂ with 4.1 OH per nm²", "r²SCAN+rVV10": -0.74, "rev-vdW-DF2": -0.58, "optB88-vdW": -0.97, "HSE06-D3(BJ)": -0.77, "ωB97M-V": -0.85}, {"member": "bare Ru(0001)", "r²SCAN+rVV10": -0.73, "rev-vdW-DF2": -0.6, "optB88-vdW": -0.85}, {"member": "bare W(110)", "r²SCAN+rVV10": -0.7, "rev-vdW-DF2": -0.59, "optB88-vdW": -0.91}], "agreement": {"margin": 0.1, "all methods": {"on_each_member's_sign": {"agree": 4, "disagree": 0}, "on_each_pair's_order": {"agree": 3, "disagree": 0, "too_close_to_tell": 3}}, "rev-vdW-DF2 against r²SCAN+rVV10": {"on_each_member's_sign": {"agree": 4, "disagree": 0}, "on_each_pair's_order": {"agree": 3, "disagree": 0, "too_close_to_tell": 3}, "mean_difference": 0.143, "mean_absolute_difference_as_percent_of_the_mean_size": 18.6, "mean_absolute_difference_in_changes_between_members_as_percent_of_their_mean_size": 34.4}, "optB88-vdW against r²SCAN+rVV10": {"on_each_member's_sign": {"agree": 4, "disagree": 0}, "on_each_pair's_order": {"agree": 3, "disagree": 0, "too_close_to_tell": 3}, "mean_difference": -0.205, "mean_absolute_difference_as_percent_of_the_mean_size": 26.7, "mean_absolute_difference_in_changes_between_members_as_percent_of_their_mean_size": 72.1}, "HSE06-D3(BJ) against r²SCAN+rVV10": {"on_each_member's_sign": {"agree": 2, "disagree": 0}, "on_each_pair's_order": {"agree": 1, "disagree": 0}, "mean_difference": -0.06, "mean_absolute_difference_as_percent_of_the_mean_size": 7.3, "mean_absolute_difference_in_changes_between_members_as_percent_of_their_mean_size": 37.5}, "ωB97M-V against r²SCAN+rVV10": {"on_each_member's_sign": {"agree": 2, "disagree": 0}, "on_each_pair's_order": {"agree": 1, "disagree": 0}, "mean_difference": -0.115, "mean_absolute_difference_as_percent_of_the_mean_size": 14.0, "mean_absolute_difference_in_changes_between_members_as_percent_of_their_mean_size": 6.3}}}, {"quantity": "the energy of the fastest reaction's top on the full layer, from the reactants, in eV", "methods_and_checks": ["Plane-wave PAW DFT on slabs in the DFT code. Learned potentials proposed the structures, r²SCAN+rVV10 converged them, and any other method is a single point on those. Energies have no zero-point terms. Each member has the fastest of its searched reactions, by transition-state theory at 250 °C and 10 Pa, so the sort can change along the series. A product can fall back until its by-product leaves, or until a further step uses it up, which is assumed to take a second. An H atom that splits off an arriving molecule on a metal is assumed not to return. The layer is one packing in a small periodic cell, on an ideal slab, and a missing molecule repeats in every cell. A real layer has a range of gaps, and boundaries and dirt, and can spread aside to make room. A co-reactant can also change it, as by hydrolysing a silane's remaining ligands. So these numbers don't say whether a real film grows. No barrier in a layer has been checked against a measurement. Forty cases on layers were searched again, from another seed and with twice the effort. In r²SCAN+rVV10, 76 bound states moved by 0.06 eV on average (5% of the binding), and three were lower by 0.2 to 0.9 eV. 126 reactions' tops moved by 0.15 eV (13% of their mean distance from the gas's level): 12 were lower by 0.2 to 1.3 eV, and 14 higher by 0.2 to 1.0. So the fastest rate at 250 °C moved over a hundredfold on 17 of 75 faces. Both searches share their potentials and their rules for sites, and can miss the same path. These are calculated steps on ideal slabs, and no forecast of whether or where a film grows, even where the methods agree. A rule that we built on such steps called 22 of 50 published cases of selective deposition rightly (44%), where always saying “no selectivity” gets 25."], "members": [{"member": "amorphous HfO₂ with 6.7 OH per nm²", "note": "O–H* + HfCp(OMe)₃ → O–Hf(C₅H₅)(OMe)₂* + MeOH.", "r²SCAN+rVV10": 0.12, "rev-vdW-DF2": 0.49, "optB88-vdW": 0.01, "HSE06-D3(BJ)": 0.13, "ωB97M-V": -0.03}, {"member": "amorphous SiO₂ with 4.1 OH per nm²", "note": "O–H* + HfCp(OMe)₃ → O–Hf(C₅H₅)(OMe)₂* + MeOH.", "r²SCAN+rVV10": 0.58, "rev-vdW-DF2": 0.89, "optB88-vdW": 0.47, "HSE06-D3(BJ)": 0.76, "ωB97M-V": 0.42}, {"member": "bare W(110)", "note": "HfCp(OMe)₃ → C₈H₁₃HfO₃* + H*, by C–H scission. Somewhere on its path inhibitors have moved across the face, with no barrier calculated for that.", "r²SCAN+rVV10": 0.37, "rev-vdW-DF2": 0.54, "optB88-vdW": 0.23}], "agreement": {"margin": 0.1, "all methods": {"on_each_member's_sign": {"agree": 2, "disagree": 0, "too_close_to_tell": 1}, "on_each_pair's_order": {"agree": 2, "disagree": 0, "too_close_to_tell": 1}}, "rev-vdW-DF2 against r²SCAN+rVV10": {"on_each_member's_sign": {"agree": 3, "disagree": 0}, "on_each_pair's_order": {"agree": 2, "disagree": 0, "too_close_to_tell": 1}, "mean_difference": 0.283, "mean_absolute_difference_as_percent_of_the_mean_size": 79.4, "mean_absolute_difference_in_changes_between_members_as_percent_of_their_mean_size": 43.5}, "optB88-vdW against r²SCAN+rVV10": {"on_each_member's_sign": {"agree": 2, "disagree": 0, "too_close_to_tell": 1}, "on_each_pair's_order": {"agree": 3, "disagree": 0}, "mean_difference": -0.12, "mean_absolute_difference_as_percent_of_the_mean_size": 33.6, "mean_absolute_difference_in_changes_between_members_as_percent_of_their_mean_size": 6.5}, "HSE06-D3(BJ) against r²SCAN+rVV10": {"on_each_member's_sign": {"agree": 2, "disagree": 0}, "on_each_pair's_order": {"agree": 1, "disagree": 0}, "mean_difference": 0.095, "mean_absolute_difference_as_percent_of_the_mean_size": 27.1, "mean_absolute_difference_in_changes_between_members_as_percent_of_their_mean_size": 37.0}, "ωB97M-V against r²SCAN+rVV10": {"on_each_member's_sign": {"agree": 1, "disagree": 0, "too_close_to_tell": 1}, "on_each_pair's_order": {"agree": 1, "disagree": 0}, "mean_difference": -0.155, "mean_absolute_difference_as_percent_of_the_mean_size": 44.3, "mean_absolute_difference_in_changes_between_members_as_percent_of_their_mean_size": 2.2}}}, {"quantity": "the whole precursor's adsorption energy on the layer with one molecule missing, in eV", "methods_and_checks": ["Plane-wave PAW DFT on slabs in the DFT code. Learned potentials proposed the structures, r²SCAN+rVV10 converged them, and any other method is a single point on those. Energies have no zero-point terms. Each member has the fastest of its searched reactions, by transition-state theory at 250 °C and 10 Pa, so the sort can change along the series. A product can fall back until its by-product leaves, or until a further step uses it up, which is assumed to take a second. An H atom that splits off an arriving molecule on a metal is assumed not to return. The layer is one packing in a small periodic cell, on an ideal slab, and a missing molecule repeats in every cell. A real layer has a range of gaps, and boundaries and dirt, and can spread aside to make room. A co-reactant can also change it, as by hydrolysing a silane's remaining ligands. So these numbers don't say whether a real film grows. No barrier in a layer has been checked against a measurement. Forty cases on layers were searched again, from another seed and with twice the effort. In r²SCAN+rVV10, 76 bound states moved by 0.06 eV on average (5% of the binding), and three were lower by 0.2 to 0.9 eV. 126 reactions' tops moved by 0.15 eV (13% of their mean distance from the gas's level): 12 were lower by 0.2 to 1.3 eV, and 14 higher by 0.2 to 1.0. So the fastest rate at 250 °C moved over a hundredfold on 17 of 75 faces. Both searches share their potentials and their rules for sites, and can miss the same path. These are calculated steps on ideal slabs, and no forecast of whether or where a film grows, even where the methods agree. A rule that we built on such steps called 22 of 50 published cases of selective deposition rightly (44%), where always saying “no selectivity” gets 25."], "members": [{"member": "amorphous HfO₂ with 6.7 OH per nm²", "r²SCAN+rVV10": -1.62, "rev-vdW-DF2": -1.2, "optB88-vdW": -1.65, "HSE06-D3(BJ)": -1.68, "ωB97M-V": -1.77}, {"member": "amorphous SiO₂ with 4.1 OH per nm²", "r²SCAN+rVV10": -0.75, "rev-vdW-DF2": -0.6, "optB88-vdW": -0.98, "HSE06-D3(BJ)": -0.77, "ωB97M-V": -0.85}, {"member": "bare Ru(0001)", "r²SCAN+rVV10": -2.44, "rev-vdW-DF2": -1.84, "optB88-vdW": -2.07}, {"member": "bare W(110)", "r²SCAN+rVV10": -3.25, "rev-vdW-DF2": -2.71, "optB88-vdW": -2.9}], "agreement": {"margin": 0.1, "all methods": {"on_each_member's_sign": {"agree": 4, "disagree": 0}, "on_each_pair's_order": {"agree": 6, "disagree": 0}}, "rev-vdW-DF2 against r²SCAN+rVV10": {"on_each_member's_sign": {"agree": 4, "disagree": 0}, "on_each_pair's_order": {"agree": 6, "disagree": 0}, "mean_difference": 0.427, "mean_absolute_difference_as_percent_of_the_mean_size": 21.2, "mean_absolute_difference_in_changes_between_members_as_percent_of_their_mean_size": 17.7}, "optB88-vdW against r²SCAN+rVV10": {"on_each_member's_sign": {"agree": 4, "disagree": 0}, "on_each_pair's_order": {"agree": 6, "disagree": 0}, "mean_difference": 0.115, "mean_absolute_difference_as_percent_of_the_mean_size": 12.2, "mean_absolute_difference_in_changes_between_members_as_percent_of_their_mean_size": 26.2}, "HSE06-D3(BJ) against r²SCAN+rVV10": {"on_each_member's_sign": {"agree": 2, "disagree": 0}, "on_each_pair's_order": {"agree": 1, "disagree": 0}, "mean_difference": -0.04, "mean_absolute_difference_as_percent_of_the_mean_size": 3.4, "mean_absolute_difference_in_changes_between_members_as_percent_of_their_mean_size": 4.6}, "ωB97M-V against r²SCAN+rVV10": {"on_each_member's_sign": {"agree": 2, "disagree": 0}, "on_each_pair's_order": {"agree": 1, "disagree": 0}, "mean_difference": -0.125, "mean_absolute_difference_as_percent_of_the_mean_size": 10.5, "mean_absolute_difference_in_changes_between_members_as_percent_of_their_mean_size": 5.7}}}, {"quantity": "the energy of the fastest reaction's top on the layer with one molecule missing, from the reactants, in eV", "methods_and_checks": ["Plane-wave PAW DFT on slabs in the DFT code. Learned potentials proposed the structures, r²SCAN+rVV10 converged them, and any other method is a single point on those. Energies have no zero-point terms. Each member has the fastest of its searched reactions, by transition-state theory at 250 °C and 10 Pa, so the sort can change along the series. A product can fall back until its by-product leaves, or until a further step uses it up, which is assumed to take a second. An H atom that splits off an arriving molecule on a metal is assumed not to return. The layer is one packing in a small periodic cell, on an ideal slab, and a missing molecule repeats in every cell. A real layer has a range of gaps, and boundaries and dirt, and can spread aside to make room. A co-reactant can also change it, as by hydrolysing a silane's remaining ligands. So these numbers don't say whether a real film grows. No barrier in a layer has been checked against a measurement. Forty cases on layers were searched again, from another seed and with twice the effort. In r²SCAN+rVV10, 76 bound states moved by 0.06 eV on average (5% of the binding), and three were lower by 0.2 to 0.9 eV. 126 reactions' tops moved by 0.15 eV (13% of their mean distance from the gas's level): 12 were lower by 0.2 to 1.3 eV, and 14 higher by 0.2 to 1.0. So the fastest rate at 250 °C moved over a hundredfold on 17 of 75 faces. Both searches share their potentials and their rules for sites, and can miss the same path. These are calculated steps on ideal slabs, and no forecast of whether or where a film grows, even where the methods agree. A rule that we built on such steps called 22 of 50 published cases of selective deposition rightly (44%), where always saying “no selectivity” gets 25."], "members": [{"member": "amorphous HfO₂ with 6.7 OH per nm²", "note": "O–H* + HfCp(OMe)₃ → O–Hf(C₅H₅)(OMe)₂* + MeOH. Somewhere on its path other bonds changed too, or an inhibitor was pushed up.", "r²SCAN+rVV10": -0.77, "rev-vdW-DF2": -0.38, "optB88-vdW": -0.79, "HSE06-D3(BJ)": -0.84, "ωB97M-V": -0.77}, {"member": "amorphous SiO₂ with 4.1 OH per nm²", "note": "O–H* + HfCp(OMe)₃ → O–Hf(C₅H₅)(OMe)₂* + MeOH.", "r²SCAN+rVV10": -0.65, "rev-vdW-DF2": -0.42, "optB88-vdW": -0.82, "HSE06-D3(BJ)": -0.58, "ωB97M-V": -0.73}, {"member": "bare Ru(0001)", "note": "HfCp(OMe)₃ → C₈H₁₃HfO₃* + H*, by C–H scission.", "r²SCAN+rVV10": -1.94, "rev-vdW-DF2": -1.34, "optB88-vdW": -1.46}, {"member": "bare W(110)", "note": "HfCp(OMe)₃ → C₈H₁₃HfO₃* + H*, by C–H scission, where the product has changes beyond this equation (1 more C–H bond parted). Somewhere on its path other bonds changed too, or an inhibitor was pushed up.", "r²SCAN+rVV10": -2.46, "rev-vdW-DF2": -1.89, "optB88-vdW": -1.79}], "agreement": {"margin": 0.1, "all methods": {"on_each_member's_sign": {"agree": 4, "disagree": 0}, "on_each_pair's_order": {"agree": 5, "disagree": 0, "too_close_to_tell": 1}}, "rev-vdW-DF2 against r²SCAN+rVV10": {"on_each_member's_sign": {"agree": 4, "disagree": 0}, "on_each_pair's_order": {"agree": 5, "disagree": 0, "too_close_to_tell": 1}, "mean_difference": 0.448, "mean_absolute_difference_as_percent_of_the_mean_size": 30.8, "mean_absolute_difference_in_changes_between_members_as_percent_of_their_mean_size": 19.5}, "optB88-vdW against r²SCAN+rVV10": {"on_each_member's_sign": {"agree": 4, "disagree": 0}, "on_each_pair's_order": {"agree": 5, "disagree": 0, "too_close_to_tell": 1}, "mean_difference": 0.24, "mean_absolute_difference_as_percent_of_the_mean_size": 23.0, "mean_absolute_difference_in_changes_between_members_as_percent_of_their_mean_size": 45.8}, "HSE06-D3(BJ) against r²SCAN+rVV10": {"on_each_member's_sign": {"agree": 2, "disagree": 0}, "on_each_pair's_order": {"agree": 1, "disagree": 0}, "mean_difference": 0.0, "mean_absolute_difference_as_percent_of_the_mean_size": 9.9, "mean_absolute_difference_in_changes_between_members_as_percent_of_their_mean_size": 116.7}, "ωB97M-V against r²SCAN+rVV10": {"on_each_member's_sign": {"agree": 2, "disagree": 0}, "on_each_pair's_order": {"agree": 0, "disagree": 0, "too_close_to_tell": 1}, "mean_difference": -0.04, "mean_absolute_difference_as_percent_of_the_mean_size": 5.6, "mean_absolute_difference_in_changes_between_members_as_percent_of_their_mean_size": 66.7}}}]}